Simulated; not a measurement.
{"material": "P-4m2 Ga₂AsP(100) [zincblende (110)] on Pm-3m ScF₃(110)", "family": "junctions of semiconductors and insulators", "design": {"substrate": "ScF3", "film": "Ga2AsP", "fit": 1}, "method": "One abrupt interface between two stoichiometric slabs in vacuum, at 0 K, with the film strained to the substrate. Indices are on the axes of each space group's standard setting. Each crystal was relaxed beforehand in r²SCAN+rVV10 in VASP. The learned potential PET-MAD ranked its faces and endings, and with D3 chose the arrangement, and but for magnetic metals and some other magnets set the film's thinning and inner displacements and each slab's far face, which DFT holds as they are. r²SCAN+rVV10 in our DFT code (PAW, 480 eV, dipole correction) relaxed up to 6 Å on each side of the interface, and the same atoms of each slab alone, for up to three pairs of endings. The values are those of the pair with the highest work of separation less the cost of its two cuts, which is the potential's less what the bare slabs gain in DFT. Band edges are those of the unstrained bulk crystals in HSE06, plus any spin–orbit shift from r²SCAN in VASP, lined up by the atoms' potentials in each slab's middle, and followed to the interface along any field there.", "check_against_measurements": {"summary": "The valence offsets were compared with published measurements on 103 pairs, whatever face was measured, and the conduction offsets on 40, many of them derived from measured gaps. They were 0.91 and 0.93 eV off (root mean square). Half of the valence offsets were within 0.38 eV, but 19 missed by over 1 eV, and the worst by 3.9 eV. Sorted afterwards, those with a face that is said to be made neutral by a partly filled plane, or with a warning of a field, did no better than predicting no change, and those with a gap of over 6 eV were about 1.2 eV off. The work and the dipole are unchecked. About a fifth of the library was added after this comparison: most of its magnets, ordered alloys and semimetals, every crystal of over 24 atoms, and those with Pr, Nd or a noble gas.", "properties": {"valence offset": {"bar": "missed, with a mean error in a change of 0.92 eV, against a bar of 0.35 and 1.76 for predicting no change", "least_change_taken_as_resolved": "0.95 eV"}, "conduction offset": {"bar": "missed, with a mean error in a change of 0.70 eV, against a bar of 0.35 and 1.42 for predicting no change", "least_change_taken_as_resolved": "0.95 eV"}}}, "warnings": ["Under this face, Ga₂AsP's ordered cell has planes with unlike shares of As and P, where a random alloy's are alike. So its bare levels and the values belong to this ordering and ending, and needn't be the alloy's.", "Ga₂AsP is a small ordered cell, which stands for a crystal whose mixed atoms are usually disordered. Its gap and band edges may differ from a random one's by a few tenths of an eV.", "Nothing tests how far the two crystals would react in time, or whether this interface could be grown. Other faces, endings or oxygen contents can give very different values."], "caution": "Some of these results are doubtful; see the notes after them.", "substrate": {"formula": "ScF3", "space_group": "Pm-3m", "lattice_lengths_A": [4.032, 4.032, 4.032], "face": "(110)", "cells_in_the_ending": 1, "outer_planes_before_relaxing": "F, ScF at 1.4 Å, F₂ at 2.9 Å (the cut goes through a plane of F₂, and leaves it partly filled, with F)", "on_the_relaxed_bare_face": "each element's outermost atom lies at a depth of 0.0 Å for F and 1.7 Å for Sc", "hse06_gap_eV": 8.79, "r2scan_rvv10_gap_without_spin_orbit_coupling_eV": 6.98, "spin_orbit_coupling_included": false, "bare_ionisation_energy_eV": 12.64, "bare_electron_affinity_eV": 3.85}, "film": {"formula": "Ga2AsP", "space_group": "P-4m2", "lattice_lengths_A": [3.912, 3.912, 5.561], "face": "(100)", "cells_in_the_ending": 1, "outer_planes_before_relaxing": "GaP, GaAs at 2.0 Å", "on_the_relaxed_bare_face": "each element's outermost atom lies at a depth of 0.0 Å for P, 0.5 Å for Ga and 2.0 Å for As", "note": "The lattice lengths are the unstrained crystal's, and the bare levels the strained film's.", "hse06_gap_eV": 1.76, "r2scan_rvv10_gap_without_spin_orbit_coupling_eV": 1.45, "spin_orbit_coupling_included": true, "bare_ionisation_energy_eV": 5.47, "bare_electron_affinity_eV": 3.71}, "fit": "1 cell of Ga₂AsP(100) on 1 of ScF₃(110), with [010] along [001], in 23.0 Å² and 52 atoms; the film is strained by +3.0% and +2.5% in the plane and −1.2% along its normal", "values": {"valence_offset_eV": 5.83, "conduction_offset_eV": -1.21, "work_of_separation_J_per_m2": 0.95, "shortest_distance_across_A": 1.99, "interface_dipole_eV": -1.35, "alignment": "straddling (type I), with the lower conduction edge in Ga₂AsP and the higher valence edge in Ga₂AsP"}, "standard_errors": {}, "definitions": {"valence_offset_eV": "The film's valence edge less the substrate's.", "conduction_offset_eV": "The film's conduction edge less the substrate's.", "work_of_separation_J_per_m2": "The energy to part the interface into two relaxed slabs, with the film still strained.", "shortest_distance_across_A": "The shortest distance between an atom of the substrate and one of the film.", "interface_dipole_eV": "How far joining raises the film's levels against the substrate's, from where a common vacuum level puts them."}, "search": ["the learned potential PET-MAD, with D3's dispersion, relaxed 32 placings of 2 pairs of endings, and has a work of separation of 0.94 J/m² for this one", "ScF₃ ends, before relaxing and in one cell of its face, in F, ScF at 1.4 Å, F₂ at 2.9 Å (the cut goes through a plane of F₂, and leaves it partly filled, with F)", "Ga₂AsP ends, before relaxing and in one cell of its face, in GaP, GaAs at 2.0 Å", "Ga₂AsP's indices are on its ordered cell's axes, and its (100) is the (110) face of its parent zincblende"], "other_endings": ["in the same DFT with Ga₂AsP ending in GaAs, GaP at 2.0 Å, which ranks 0.07 J/m² behind: valence offset +5.93 eV, conduction offset −1.10 eV, dipole −1.27 eV and work of separation 0.88 J/m², with a bare ionisation energy of 5.45 eV for Ga₂AsP and Ga–F nearest across (its joined cell's furthest atom, of F, moved 0.59 Å)"], "bonding": "shortest distance across 1.99 Å (Ga–F, the film's atom first); contacts within 1.17 times their covalent radii and 0.7 Å of both atoms' shortest: Ga–F 4.4 per nm² at 1.99 Å, P–Sc 4.4 per nm² at 2.82 Å", "structure": {"cell_A": [[4.032, 0.0, 0.0], [0.0, 5.701, 0.0], [0.0, 0.0, 56.0]], "symbols": "F Sc F F F Sc F F F Sc F F F Sc F F F Sc F F F Sc F F F Sc F F Ga As Ga P Ga As Ga P Ga As Ga P Ga As Ga P Ga As Ga P Ga As Ga P", "substrate_atoms": 28, "positions_from_the_learned_potential_A": [[4.03, 0.72, 6.75], [0.01, 0.01, 8.43], [2.02, 5.47, 8.46], [4.03, 4.08, 9.67], [0.0, 1.38, 9.84], [0.0, 2.85, 11.23], [2.02, 2.85, 11.25], [0.0, 1.43, 12.64], [0.0, 4.28, 12.64], [0.0, 0.0, 14.07], [2.02, 0.0, 14.07], [0.0, 4.28, 15.49], [0.0, 1.43, 15.49], [0.0, 2.85, 16.92], [2.02, 2.85, 16.92], [0.0, 1.43, 18.34], [0.0, 4.28, 18.34], [0.0, 0.0, 19.77], [2.02, 0.0, 19.77], [0.0, 4.28, 21.19], [0.0, 1.43, 21.19], [0.01, 2.84, 22.59], [2.02, 2.88, 22.64], [0.06, 1.3, 23.91], [4.0, 4.09, 24.2], [0.01, 5.69, 25.39], [2.01, 5.59, 25.27], [3.46, 1.55, 26.58], [0.66, 0.16, 48.55], [2.67, 1.34, 49.25], [2.68, 2.69, 47.18], [0.66, 4.04, 47.06], [0.66, 5.47, 45.13], [2.68, 1.22, 45.18], [2.68, 2.69, 43.22], [0.66, 4.05, 43.22], [0.66, 5.46, 41.28], [2.68, 1.2, 41.29], [2.68, 2.69, 39.35], [0.66, 4.05, 39.35], [0.66, 5.46, 37.42], [2.68, 1.2, 37.42], [2.68, 2.69, 35.49], [0.66, 4.05, 35.48], [0.66, 5.46, 33.55], [2.68, 1.2, 33.55], [2.68, 2.71, 31.62], [0.66, 4.06, 31.62], [0.67, 5.45, 29.66], [2.68, 1.19, 29.71], [2.79, 2.84, 27.93], [0.7, 4.14, 27.69]], "relaxed_positions_A": [[4.03, 0.72, 6.75], [0.01, 0.01, 8.43], [2.02, 5.47, 8.46], [4.03, 4.08, 9.67], [0.0, 1.38, 9.84], [0.0, 2.85, 11.23], [2.02, 2.85, 11.25], [0.0, 1.43, 12.64], [0.0, 4.28, 12.64], [0.0, 0.0, 14.07], [2.02, 0.0, 14.07], [0.0, 4.28, 15.49], [0.0, 1.43, 15.49], [0.0, 2.85, 16.92], [2.02, 2.85, 16.92], [0.0, 1.43, 18.34], [0.0, 4.28, 18.34], [0.0, 0.0, 19.77], [2.02, 0.0, 19.77], [0.0, 4.28, 21.19], [0.0, 1.43, 21.19], [0.0, 2.84, 22.61], [2.02, 2.88, 22.61], [0.07, 1.3, 23.91], [3.98, 4.11, 24.18], [-0.01, 5.7, 25.41], [2.0, 5.59, 25.23], [3.44, 1.57, 26.54], [0.66, 0.19, 48.53], [2.67, 1.36, 49.24], [2.68, 2.71, 47.17], [0.66, 4.06, 47.05], [0.67, 5.49, 45.11], [2.68, 1.25, 45.16], [2.68, 2.71, 43.2], [0.67, 4.07, 43.2], [0.66, 5.48, 41.27], [2.68, 1.22, 41.27], [2.68, 2.71, 39.34], [0.67, 4.07, 39.34], [0.66, 5.48, 37.4], [2.68, 1.22, 37.41], [2.68, 2.71, 35.47], [0.67, 4.07, 35.47], [0.66, 5.48, 33.54], [2.68, 1.22, 33.54], [2.68, 2.73, 31.61], [0.66, 4.08, 31.6], [0.66, 5.46, 29.65], [2.67, 1.2, 29.68], [2.77, 2.86, 27.91], [0.69, 4.15, 27.66]], "largest_force_eV_per_A": 0.06}, "notes_on_the_results": {"warnings": ["ScF₃'s bare levels, and so the dipole, are those of its partly filled plane, and may be far from a real surface's. So may the line-up, where the crystals hardly bond."]}, "run_times": ["structure search with the learned potential PET-MAD and D3 (52 atoms): 116 s on 16 vCPUs (AMD EPYC).", "r²SCAN+rVV10 potentials and edges of a bulk crystal in our DFT code, 2 runs (4 atoms): 6 to 7 s each on 16 vCPUs (AMD EPYC, Intel Xeon).", "HSE06 band edges of a bulk crystal in our DFT code, 2 runs (4 atoms): 5 to 6 s each on 16 vCPUs (AMD EPYC).", "r²SCAN+rVV10 relaxation of a slab in our DFT code, 5 runs (24 to 52 atoms): 20 to 128 s each on 16 vCPUs (AMD EPYC).", "r²SCAN+rVV10 single point of a slab in our DFT code, 5 runs (24 to 52 atoms): 13 to 33 s each on 16 vCPUs (AMD EPYC, Intel Xeon)."]}